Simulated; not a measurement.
{"series": "Pairs of Y on a site of Zr with a defect on a site of O in monoclinic ZrO2, at the charge +1", "what_changes": "the partner", "about": "These values are gathered from the members' own records, and the series may have further members that aren't given here. A pair of members is compared in the methods that have both. The methods disagree on it if two put it in opposite orders, each by more than any stated margin, and it's otherwise too close to tell if one is within that margin. Signs are counted likewise. A percentage is null where the mean size is within the margin. Agreement between methods doesn't show that they're right.", "quantities": [{"quantity": "the relaxation volume with the Fermi level tied to the conduction band's edge, in Å³", "methods_and_checks": ["Plane-wave PAW DFT, from supercells' stresses, with each method on its own lattice. Against measurements, and as a share of their mean size, HSE06 missed the volumes of 12 dopants in Si, Ge, GaAs and diamond by 20% on average, the pressure shifts of 16 levels in Si, Ge, GaAs and InP by 19%, and the traceless dipoles of 6 defects in Si and diamond by 26%, with every clear sign right. Most of those levels' shifts are largely the band's own. No other host was checked, and so no oxide or nitride."], "members": [{"member": "F on a site of O", "HSE06": 5.9, "DD-r²SCAN": 6.0, "HSEsol": 5.5}, {"member": "N on a site of O", "HSE06": 8.4, "DD-r²SCAN": 10.0, "r²SCAN": 10.0}, {"member": "a vacancy of O", "HSE06": 4.1, "DD-r²SCAN": 4.9, "r²SCAN": 4.8}], "agreement": {"margin": 0.7, "all methods": {"on_each_member's_sign": {"agree": 3, "disagree": 0}, "on_each_pair's_order": {"agree": 3, "disagree": 0}}, "DD-r²SCAN against HSE06": {"on_each_member's_sign": {"agree": 3, "disagree": 0}, "on_each_pair's_order": {"agree": 3, "disagree": 0}, "mean_difference": 0.833, "mean_absolute_difference_as_percent_of_the_mean_size": 13.6, "mean_absolute_difference_in_changes_between_members_as_percent_of_their_mean_size": 34.9}, "r²SCAN against HSE06": {"on_each_member's_sign": {"agree": 2, "disagree": 0}, "on_each_pair's_order": {"agree": 1, "disagree": 0}, "mean_difference": 1.15, "mean_absolute_difference_as_percent_of_the_mean_size": 18.4, "mean_absolute_difference_in_changes_between_members_as_percent_of_their_mean_size": 20.9}}}]}